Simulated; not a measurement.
{"material": "I4/mmm Ba₂ZrO₄(001) on Cmcm CaPtO₃(010)", "family": "junctions of semiconductors and insulators", "design": {"substrate": "CaPtO3", "film": "Ba2ZrO4", "fit": 1}, "method": "One abrupt interface between two stoichiometric slabs in vacuum, at 0 K, with the film strained to the substrate. Indices are on the axes of each space group's standard setting. Each crystal was relaxed beforehand in r²SCAN+rVV10 in VASP. The learned potential PET-MAD ranked its faces and endings, and with D3 chose the arrangement, and but for magnetic metals and some other magnets set the film's thinning and inner displacements and each slab's far face, which DFT holds as they are. r²SCAN+rVV10 in our DFT code (PAW, 480 eV, dipole correction) relaxed up to 6 Å on each side of the interface, and the same atoms of each slab alone, for up to three pairs of endings. The values are those of the pair with the highest work of separation less the cost of its two cuts, which is the potential's less what the bare slabs gain in DFT. That pair's bare substrate is then looked up in a table, made once beforehand, of the slabs that this library's calculations relaxed for the same cut of that face. The lowest in the same cell and on the same k-mesh is taken, unless one on another mesh, or in a smaller cell that tiles this one, is clearly lower. Any with more paired anions is passed over. The table's slab is run as it stands, in this cell and on this k-mesh, and here it's 0.45 J/m² lower than the search's own. So the work of separation, the substrate's bare levels and the dipole are that slab's. The bare film is the search's own, and may not be its lowest. The field that carries the joined cell's band edges to the interface is still fitted with the search's own slab. Band edges are those of the unstrained bulk crystals in HSE06, plus any spin–orbit shift, lined up by the atoms' potentials in each slab's middle, and followed to the interface along any field there. The spin–orbit shifts of CaPtO₃ and Ba₂ZrO₄ are from r²SCAN in VASP.", "check_against_measurements": {"summary": "The valence offsets were compared with published measurements on 103 pairs, whatever face was measured, and the conduction offsets on 40, many of them derived from measured gaps. They were 0.91 and 0.93 eV off (root mean square). Half of the valence offsets were within 0.38 eV, but 19 missed by over 1 eV, and the worst by 3.9 eV. Sorted afterwards, those with a face that is said to be made neutral by a partly filled plane, or with a warning of a field, did no better than predicting no change, and those with a gap of over 6 eV were about 1.2 eV off. The work and the dipole are unchecked. About a fifth of the library was added after this comparison: most of its magnets, ordered alloys and semimetals, every crystal of over 24 atoms, and those with Pr, Nd or a noble gas.", "properties": {"valence offset": {"bar": "missed, with a mean error in a change of 0.92 eV, against a bar of 0.35 and 1.76 for predicting no change", "least_change_taken_as_resolved": "0.95 eV"}, "conduction offset": {"bar": "missed, with a mean error in a change of 0.70 eV, against a bar of 0.35 and 1.42 for predicting no change", "least_change_taken_as_resolved": "0.95 eV"}}}, "known_limit": "Our DFT code often warns that a k-mesh, which is shifted off Γ, lacks the crystal's symmetry. For 107 bulk crystals with that warning, the HSE06 gaps were within 0.1 eV of VASP's. Its effect on the slabs is untested.", "warnings": ["Nothing tests how far the two crystals would react in time, or whether this interface could be grown. Other faces, endings or oxygen contents can give very different values."], "caution": "Some of these results are doubtful; see the notes after them.", "substrate": {"formula": "CaPtO3", "space_group": "Cmcm", "lattice_lengths_A": [3.142, 9.849, 7.357], "face": "(010)", "cells_in_the_ending": 1, "outer_planes_before_relaxing": "Ca, O₂ at 1.2 Å, O at 1.7 Å, Pt₂ at 2.5 Å (the cut goes through a plane of Ca₂, and leaves it partly filled, with Ca)", "on_the_relaxed_bare_face": "each element's outermost atom lies at a depth of 0.0 Å for Ca, 0.8 Å for O and 2.1 Å for Pt", "hse06_gap_eV": 3.1, "r2scan_rvv10_gap_without_spin_orbit_coupling_eV": 1.64, "spin_orbit_coupling_included": true, "bare_ionisation_energy_eV": 2.67, "bare_electron_affinity_eV": -0.43}, "film": {"formula": "Ba2ZrO4", "space_group": "I4/mmm", "lattice_lengths_A": [4.182, 4.182, 13.431], "face": "(001)", "cells_in_the_ending": 1, "outer_planes_before_relaxing": "BaO, ZrO₂ at 2.1 Å", "on_the_relaxed_bare_face": "each element's outermost atom lies at a depth of 0.0 Å for O, 0.1 Å for Ba and 2.1 Å for Zr", "note": "The lattice lengths are the unstrained crystal's, and the bare levels the strained film's.", "hse06_gap_eV": 4.61, "r2scan_rvv10_gap_without_spin_orbit_coupling_eV": 3.61, "spin_orbit_coupling_included": true, "bare_ionisation_energy_eV": 4.61, "bare_electron_affinity_eV": 0.01}, "fit": "4 cells of Ba₂ZrO₄(001) on 3 of CaPtO₃(010), with [100] along [10-1], in 69.3 Å² and 234 atoms; the film is strained by +4.0% and −4.7% in the plane and +0.5% along its normal", "values": {"valence_offset_eV": -0.56, "conduction_offset_eV": 0.95, "work_of_separation_J_per_m2": 0.84, "shortest_distance_across_A": 2.24, "interface_dipole_eV": 1.39, "alignment": "straddling (type I), with the lower conduction edge in CaPtO₃ and the higher valence edge in CaPtO₃"}, "standard_errors": {}, "definitions": {"valence_offset_eV": "The film's valence edge less the substrate's.", "conduction_offset_eV": "The film's conduction edge less the substrate's.", "work_of_separation_J_per_m2": "The energy to part the interface into two relaxed slabs, with the film still strained.", "shortest_distance_across_A": "The shortest distance between an atom of the substrate and one of the film.", "interface_dipole_eV": "How far joining raises the film's levels against the substrate's, from where a common vacuum level puts them."}, "search": ["the learned potential PET-MAD, with D3's dispersion, relaxed 30 placings of 3 pairs of endings, and has a work of separation of 1.49 J/m² for this one, against its own bare slabs", "CaPtO₃ ends, before relaxing and in one cell of its face, in Ca, O₂ at 1.2 Å, O at 1.7 Å, Pt₂ at 2.5 Å (the cut goes through a plane of Ca₂, and leaves it partly filled, with Ca)", "Ba₂ZrO₄ ends, before relaxing and in one cell of its face, in BaO, ZrO₂ at 2.1 Å"], "other_endings": ["with CaPtO₃ ending in Ca, O₂ at 1.2 Å, O at 1.6 Å, Pt₂ at 2.5 Å (the cut goes through a plane of Ca₂, and leaves it partly filled, with Ca), the search's own cells rank 0.13 J/m² behind in the same DFT, and that pair was taken no further", "with CaPtO₃ ending in O, Pt at 1.3 Å, O at 2.1 Å, O at 2.5 Å (the cut goes through a plane of O₂, and leaves it partly filled, with O), the search's own cells rank 0.86 J/m² behind in the same DFT, and that pair was taken no further"], "bonding": "shortest distance across 2.24 Å (O–Ca, the film's atom first); contacts within 1.17 times their covalent radii and 0.7 Å of both atoms' shortest: O–Ca 7.2 per nm² at 2.24–2.47 Å, Ba–O 11.5 per nm² at 2.52–3.00 Å, Ba–Ca 1.4 per nm² at 2.89 Å", "structure": {"cell_A": [[3.142, 7.357, 0.0], [-9.426, 0.0, 0.0], [0.0, 0.0, 57.6]], "symbols": "Ca O O O Pt Pt O O O Ca Ca O O O Pt Pt O O O Ca Ca O O O Pt Pt O O O Ca Ca O O O Pt Pt O O O Ca Ca O O O Pt Pt O O O Ca Ca O O O Pt Pt O O O Ca Ca O O O Pt Pt O O O Ca Ca O O O Pt Pt O O O Ca Ca O O O Pt Pt O O O Ca Ca O O O Pt Pt O O O Ca Ca O O O Pt Pt O O O Ca Ca O O O Pt Pt O O O Ca Ca O O O Pt Pt O O O Ca Ca O O O Pt Pt O O O Ca Ca O O O Pt Pt O O O Ca O Ba Zr O O Ba O O Ba Zr O O Ba O O Ba Zr O O Ba O O Ba Zr O O Ba O O Ba Zr O O Ba O O Ba Zr O O Ba O O Ba Zr O O Ba O O Ba Zr O O Ba O O Ba Zr O O Ba O O Ba Zr O O Ba O O Ba Zr O O Ba O O Ba Zr O O Ba O", "substrate_atoms": 150, "positions_from_the_learned_potential_A": [[-4.72, 1.84, 7.0], [-4.71, 7.08, 7.83], [-4.71, 3.95, 7.83], [-6.29, 1.84, 8.39], [-6.28, 3.73, 9.11], [-3.14, 7.31, 9.11], [-6.28, 5.52, 9.91], [-4.71, 0.29, 10.39], [-4.71, 3.39, 10.39], [-3.14, 1.84, 11.55], [-4.71, 5.52, 11.59], [-6.28, 7.01, 12.77], [-6.28, 4.03, 12.77], [-4.71, 1.84, 13.22], [-4.71, 3.68, 14.04], [-4.71, 0.0, 14.04], [-4.71, 5.52, 14.86], [-6.28, 0.35, 15.31], [-6.28, 3.33, 15.31], [-4.71, 1.84, 16.49], [-6.28, 5.52, 16.51], [-4.71, 7.01, 17.69], [-4.71, 4.03, 17.69], [-6.28, 1.84, 18.14], [-6.28, 3.68, 18.96], [-6.28, 0.0, 18.96], [-6.28, 5.52, 19.78], [-4.71, 0.35, 20.23], [-4.71, 3.33, 20.23], [-3.14, 1.84, 21.41], [-4.71, 5.52, 21.44], [-6.28, 7.01, 22.62], [-6.28, 4.03, 22.62], [-4.71, 1.84, 23.07], [-4.71, 3.68, 23.89], [-4.71, 0.0, 23.89], [-4.71, 5.52, 24.7], [-3.14, 0.35, 25.16], [-3.14, 3.33, 25.16], [-4.71, 1.86, 26.32], [-6.28, 5.51, 26.36], [-4.71, 7.03, 27.56], [-4.71, 4.0, 27.53], [-3.12, 1.86, 27.98], [-6.28, 3.64, 28.81], [-6.29, 0.05, 28.8], [-6.25, 5.49, 29.65], [-4.71, 0.51, 30.03], [-4.69, 3.33, 30.05], [-4.56, 5.39, 31.06], [-1.58, 1.84, 7.0], [-1.57, 7.08, 7.83], [-1.57, 3.95, 7.83], [-3.15, 1.84, 8.39], [-3.14, 3.73, 9.11], [0.0, 7.31, 9.11], [-3.14, 5.52, 9.91], [-1.57, 0.29, 10.39], [-1.57, 3.39, 10.39], [-0.0, 1.84, 11.55], [-1.57, 5.52, 11.59], [-3.14, 7.01, 12.77], [-3.14, 4.03, 12.77], [-1.57, 1.84, 13.22], [-1.57, 3.68, 14.04], [-1.57, 0.0, 14.04], [-1.57, 5.52, 14.86], [-3.14, 0.35, 15.31], [-3.14, 3.33, 15.31], [-1.57, 1.84, 16.49], [-3.14, 5.52, 16.51], [-1.57, 7.01, 17.69], [-1.57, 4.03, 17.69], [-3.14, 1.84, 18.14], [-3.14, 3.68, 18.96], [-3.14, 0.0, 18.96], [-3.14, 5.52, 19.78], [-1.57, 0.35, 20.23], [-1.57, 3.33, 20.23], [-0.0, 1.84, 21.41], [-1.57, 5.52, 21.44], [-3.14, 7.01, 22.62], [-3.14, 4.03, 22.62], [-1.57, 1.84, 23.07], [-1.57, 3.68, 23.89], [-1.57, 0.0, 23.89], [-1.57, 5.52, 24.7], [-0.0, 0.35, 25.16], [-0.0, 3.33, 25.16], [-1.56, 1.83, 26.32], [-3.14, 5.52, 26.35], [-1.57, 7.09, 27.52], [-1.55, 4.0, 27.54], [-0.02, 1.81, 28.02], [-3.12, 3.68, 28.8], [-3.13, 0.04, 28.77], [-3.01, 5.54, 29.56], [-1.57, 0.21, 30.1], [-1.59, 3.42, 30.13], [-1.52, 6.01, 31.14], [-7.86, 1.84, 7.0], [1.57, 7.08, 7.83], [1.57, 3.95, 7.83], [-0.01, 1.84, 8.39], [0.0, 3.73, 9.11], [-6.28, 7.31, 9.11], [0.0, 5.52, 9.91], [-7.85, 0.29, 10.39], [-7.85, 3.39, 10.39], [-6.28, 1.84, 11.55], [1.57, 5.52, 11.59], [0.0, 7.01, 12.77], [0.0, 4.03, 12.77], [-7.86, 1.84, 13.22], [1.57, 3.68, 14.04], [-7.86, 0.0, 14.04], [1.57, 5.52, 14.86], [-0.0, 0.35, 15.31], [-0.0, 3.33, 15.31], [-7.86, 1.84, 16.49], [0.0, 5.52, 16.51], [1.57, 7.01, 17.69], [1.57, 4.03, 17.69], [-0.0, 1.84, 18.14], [-0.0, 3.68, 18.96], [0.0, 0.0, 18.96], [-0.0, 5.52, 19.78], [-7.86, 0.35, 20.23], [-7.86, 3.33, 20.23], [-6.28, 1.84, 21.41], [1.57, 5.52, 21.44], [-0.0, 7.01, 22.62], [-0.0, 4.03, 22.62], [-7.86, 1.84, 23.07], [1.57, 3.68, 23.89], [-7.86, 0.0, 23.89], [1.57, 5.52, 24.7], [-6.28, 0.35, 25.16], [-6.28, 3.33, 25.16], [-7.87, 1.84, 26.33], [0.0, 5.5, 26.36], [1.57, 7.01, 27.55], [1.55, 3.98, 27.55], [-6.31, 1.85, 27.97], [-0.02, 3.63, 28.83], [-6.28, 7.35, 28.84], [-0.08, 5.53, 29.53], [-7.86, 0.27, 30.11], [-7.86, 3.28, 30.06], [1.44, 5.3, 31.01], [-5.15, 3.77, 50.6], [-6.03, 6.34, 50.53], [-4.96, 3.66, 48.53], [-7.04, 4.62, 48.54], [-4.41, 5.61, 48.5], [-6.16, 6.42, 46.51], [-5.05, 3.72, 46.38], [-6.16, 6.43, 43.9], [-4.98, 3.67, 43.77], [-6.16, 6.43, 41.78], [-4.2, 5.51, 41.78], [-6.95, 4.59, 41.78], [-4.99, 3.67, 39.78], [-6.16, 6.43, 39.65], [-5.15, 3.53, 37.07], [-6.18, 6.4, 37.04], [-5.13, 3.65, 34.93], [-6.97, 4.67, 34.94], [-4.19, 5.49, 35.19], [-6.16, 6.77, 33.28], [-4.88, 3.98, 32.87], [-6.72, 0.09, 50.6], [-7.6, 2.66, 50.53], [-3.39, 7.34, 48.53], [-8.61, 0.94, 48.54], [-5.98, 1.93, 48.5], [-7.73, 2.74, 46.51], [-6.62, 0.04, 46.38], [-7.73, 2.75, 43.9], [-3.41, 7.35, 43.77], [-7.73, 2.75, 41.78], [-5.77, 1.83, 41.78], [-8.52, 0.91, 41.78], [-3.41, 7.35, 39.78], [-7.73, 2.75, 39.65], [-6.44, 0.16, 37.13], [-7.78, 2.79, 36.99], [-3.33, 7.34, 35.09], [-8.48, 0.83, 35.14], [-5.86, 1.81, 34.52], [-6.56, 1.89, 31.85], [-3.33, 6.77, 32.72], [0.35, 5.61, 50.6], [-3.68, 0.82, 50.53], [0.54, 5.5, 48.53], [-1.54, 6.46, 48.54], [-2.06, 0.09, 48.5], [-3.8, 0.9, 46.51], [0.45, 5.55, 46.38], [-3.81, 0.91, 43.9], [0.51, 5.51, 43.77], [-3.81, 0.91, 41.78], [1.3, 7.35, 41.78], [-1.45, 6.43, 41.78], [0.51, 5.51, 39.78], [-3.81, 0.91, 39.65], [0.57, 5.52, 37.17], [-3.75, 0.91, 37.01], [0.51, 5.55, 34.99], [-1.46, 6.38, 35.21], [1.44, 7.3, 35.21], [-2.87, 1.75, 31.58], [0.22, 5.75, 32.84], [-1.22, 1.93, 50.6], [-2.1, 4.5, 50.53], [-1.03, 1.82, 48.53], [-3.11, 2.78, 48.54], [-0.48, 3.77, 48.5], [-2.23, 4.58, 46.51], [-1.12, 1.88, 46.38], [-2.24, 4.59, 43.9], [-1.06, 1.83, 43.77], [-2.24, 4.59, 41.78], [-0.27, 3.67, 41.78], [-3.02, 2.75, 41.78], [-1.06, 1.83, 39.78], [-2.24, 4.59, 39.65], [-1.05, 1.85, 37.26], [-2.23, 4.56, 37.07], [-1.05, 1.85, 35.1], [-3.04, 2.73, 35.11], [-0.37, 3.75, 35.24], [-2.25, 4.48, 33.49], [-0.92, 1.77, 33.1]], "relaxed_positions_A": [[-4.72, 1.84, 7.0], [-4.71, 7.08, 7.83], [-4.71, 3.95, 7.83], [-6.29, 1.84, 8.39], [-6.28, 3.73, 9.11], [-3.14, 7.31, 9.11], [-6.28, 5.52, 9.91], [-4.71, 0.29, 10.39], [-4.71, 3.39, 10.39], [-3.14, 1.84, 11.55], [-4.71, 5.52, 11.59], [-6.28, 7.01, 12.77], [-6.28, 4.03, 12.77], [-4.71, 1.84, 13.22], [-4.71, 3.68, 14.04], [-4.71, 0.0, 14.04], [-4.71, 5.52, 14.86], [-6.28, 0.35, 15.31], [-6.28, 3.33, 15.31], [-4.71, 1.84, 16.49], [-6.28, 5.52, 16.51], [-4.71, 7.01, 17.69], [-4.71, 4.03, 17.69], [-6.28, 1.84, 18.14], [-6.28, 3.68, 18.96], [-6.28, 0.0, 18.96], [-6.28, 5.52, 19.78], [-4.71, 0.35, 20.23], [-4.71, 3.33, 20.23], [-3.14, 1.84, 21.41], [-4.71, 5.52, 21.44], [-6.28, 7.01, 22.62], [-6.28, 4.03, 22.62], [-4.71, 1.84, 23.07], [-4.71, 3.68, 23.89], [-4.71, 0.0, 23.89], [-4.71, 5.52, 24.7], [-3.14, 0.35, 25.16], [-3.14, 3.33, 25.16], [-4.71, 1.85, 26.32], [-6.29, 5.51, 26.36], [-4.71, 7.02, 27.55], [-4.72, 4.01, 27.51], [-3.13, 1.85, 27.97], [-6.28, 3.65, 28.79], [-6.29, 0.04, 28.79], [-6.25, 5.49, 29.63], [-4.71, 0.51, 30.01], [-4.69, 3.32, 30.03], [-4.56, 5.39, 31.06], [-1.58, 1.84, 7.0], [-1.57, 7.08, 7.83], [-1.57, 3.95, 7.83], [-3.15, 1.84, 8.39], [-3.14, 3.73, 9.11], [0.0, 7.31, 9.11], [-3.14, 5.52, 9.91], [-1.57, 0.29, 10.39], [-1.57, 3.39, 10.39], [0.0, 1.84, 11.55], [-1.57, 5.52, 11.59], [-3.14, 7.01, 12.77], [-3.14, 4.03, 12.77], [-1.57, 1.84, 13.22], [-1.57, 3.68, 14.04], [-1.57, 0.0, 14.04], [-1.57, 5.52, 14.86], [-3.14, 0.35, 15.31], [-3.14, 3.33, 15.31], [-1.57, 1.84, 16.49], [-3.14, 5.52, 16.51], [-1.57, 7.01, 17.69], [-1.57, 4.03, 17.69], [-3.14, 1.84, 18.14], [-3.14, 3.68, 18.96], [-3.14, 0.0, 18.96], [-3.14, 5.52, 19.78], [-1.57, 0.35, 20.23], [-1.57, 3.33, 20.23], [0.0, 1.84, 21.41], [-1.57, 5.52, 21.44], [-3.14, 7.01, 22.62], [-3.14, 4.03, 22.62], [-1.57, 1.84, 23.07], [-1.57, 3.68, 23.89], [-1.57, 0.0, 23.89], [-1.57, 5.52, 24.7], [0.0, 0.35, 25.16], [0.0, 3.33, 25.16], [-1.56, 1.83, 26.32], [-3.14, 5.52, 26.36], [-1.57, 7.07, 27.5], [-1.55, 4.01, 27.52], [-0.01, 1.81, 28.0], [-3.12, 3.67, 28.78], [-3.14, 0.03, 28.77], [-3.01, 5.53, 29.55], [-1.57, 0.23, 30.08], [-1.6, 3.39, 30.1], [-1.52, 6.02, 31.14], [-7.86, 1.84, 7.0], [1.57, 7.08, 7.83], [1.57, 3.95, 7.83], [-0.01, 1.84, 8.39], [0.0, 3.73, 9.11], [-6.28, 7.31, 9.11], [0.0, 5.52, 9.91], [-7.85, 0.29, 10.39], [-7.85, 3.39, 10.39], [-6.28, 1.84, 11.55], [1.57, 5.52, 11.59], [0.0, 7.01, 12.77], [0.0, 4.03, 12.77], [-7.86, 1.84, 13.22], [1.57, 3.68, 14.04], [-7.86, 0.0, 14.04], [1.57, 5.52, 14.86], [0.0, 0.35, 15.31], [0.0, 3.33, 15.31], [-7.86, 1.84, 16.49], [0.0, 5.52, 16.51], [1.57, 7.01, 17.69], [1.57, 4.03, 17.69], [0.0, 1.84, 18.14], [0.0, 3.68, 18.96], [0.0, 0.0, 18.96], [0.0, 5.52, 19.78], [-7.86, 0.35, 20.23], [-7.86, 3.33, 20.23], [-6.28, 1.84, 21.41], [1.57, 5.52, 21.44], [0.0, 7.01, 22.62], [0.0, 4.03, 22.62], [-7.86, 1.84, 23.07], [1.57, 3.68, 23.89], [-7.86, 0.0, 23.89], [1.57, 5.52, 24.7], [-6.28, 0.35, 25.16], [-6.28, 3.33, 25.16], [-7.87, 1.84, 26.33], [0.0, 5.51, 26.36], [1.57, 7.0, 27.53], [1.55, 3.99, 27.54], [-6.3, 1.85, 27.96], [-0.02, 3.63, 28.81], [-6.28, 7.35, 28.83], [-0.08, 5.52, 29.53], [-7.87, 0.28, 30.08], [-7.85, 3.28, 30.05], [1.45, 5.31, 31.01], [-5.13, 3.77, 50.62], [-6.02, 6.34, 50.55], [-4.95, 3.66, 48.55], [-7.03, 4.62, 48.56], [-4.4, 5.61, 48.52], [-6.14, 6.42, 46.53], [-5.04, 3.72, 46.4], [-6.15, 6.43, 43.92], [-4.97, 3.68, 43.79], [-6.15, 6.43, 41.8], [-4.19, 5.51, 41.8], [-6.94, 4.59, 41.8], [-4.97, 3.68, 39.8], [-6.15, 6.43, 39.67], [-5.13, 3.54, 37.06], [-6.18, 6.4, 37.06], [-5.11, 3.64, 34.94], [-6.96, 4.68, 34.95], [-4.19, 5.51, 35.16], [-6.14, 6.74, 33.31], [-4.88, 3.97, 32.86], [-6.71, 0.1, 50.62], [-7.59, 2.66, 50.55], [-3.38, 7.34, 48.55], [-8.6, 0.94, 48.56], [-5.97, 1.93, 48.52], [-7.71, 2.75, 46.53], [-6.61, 0.04, 46.4], [-7.72, 2.76, 43.92], [-3.4, 7.35, 43.79], [-7.72, 2.75, 41.8], [-5.76, 1.84, 41.8], [-8.51, 0.92, 41.8], [-3.4, 7.35, 39.8], [-7.72, 2.75, 39.67], [-6.43, 0.17, 37.14], [-7.77, 2.8, 37.02], [-3.31, 7.35, 35.13], [-8.48, 0.84, 35.15], [-5.87, 1.82, 34.53], [-6.58, 1.9, 31.87], [-3.32, 6.77, 32.65], [0.36, 5.61, 50.62], [-3.66, 0.82, 50.55], [0.55, 5.5, 48.55], [-1.53, 6.46, 48.56], [-2.04, 0.09, 48.52], [-3.79, 0.91, 46.53], [0.46, 5.56, 46.4], [-3.8, 0.92, 43.92], [0.52, 5.52, 43.79], [-3.8, 0.92, 41.8], [1.31, 7.35, 41.8], [-1.44, 6.43, 41.8], [0.52, 5.51, 39.8], [-3.8, 0.91, 39.67], [0.57, 5.52, 37.17], [-3.73, 0.92, 37.03], [0.52, 5.56, 35.0], [-1.46, 6.39, 35.21], [1.43, 7.32, 35.2], [-2.87, 1.74, 31.63], [0.23, 5.76, 32.83], [-1.21, 1.93, 50.62], [-2.09, 4.5, 50.55], [-1.02, 1.83, 48.55], [-3.1, 2.78, 48.56], [-0.47, 3.77, 48.52], [-2.22, 4.58, 46.53], [-1.11, 1.88, 46.4], [-2.22, 4.6, 43.92], [-1.05, 1.84, 43.79], [-2.22, 4.59, 41.8], [-0.26, 3.68, 41.8], [-3.01, 2.76, 41.8], [-1.05, 1.84, 39.8], [-2.22, 4.59, 39.67], [-1.04, 1.86, 37.25], [-2.22, 4.55, 37.09], [-1.03, 1.86, 35.1], [-3.04, 2.74, 35.1], [-0.36, 3.76, 35.22], [-2.24, 4.5, 33.5], [-0.91, 1.76, 33.09]], "largest_force_eV_per_A": 0.073}, "notes_on_the_results": {"warnings": ["Alone, the slab of CaPtO₃ has states deep in its gap, as a face that isn't fully reconstructed does. Its bare levels, the dipole and the work may therefore be far from a real surface's, and so may the line-up where the crystals hardly bond.", "The joined cell has rearranged, moving an atom of Ba in Ba₂ZrO₄ by 1.9 Å, and another search could end elsewhere.", "The crystals have begun to react or mix, and the values include that. These atoms have lost at least half of their shortest bonds to their own crystal, and are bonded to the other: 2 Ba of Ba₂ZrO₄ (from O to O).", "Alone, the slab of CaPtO₃ has rearranged, moving an atom of Ca by 4.0 Å. Its bare levels are that slab's, and the work is measured against it.", "The method joins the film to the table's slab again only where under 0.5 J/m² of work is left, so this joined cell is the search's own, and may not be the lowest. A lower one would have a higher work, and could have another line-up and dipole.", "The comparison with measurements had each search's own bare slabs and joined cell, so it doesn't test a work that is found this way."]}, "run_times": ["structure search with the learned potential PET-MAD and D3 (234 atoms): 999 s on 16 vCPUs (AMD EPYC).", "r²SCAN+rVV10 potentials and edges of a bulk crystal in our DFT code, 2 runs (7 to 10 atoms): 5 to 8 s each on 16 vCPUs (AMD EPYC).", "HSE06 band edges of a bulk crystal in our DFT code, 2 runs (7 to 10 atoms): 6 to 9 s each on 16 vCPUs (AMD EPYC).", "r²SCAN+rVV10 relaxation of a slab in our DFT code, 7 runs (84 to 234 atoms): 126 to 2,112 s each on 16 vCPUs (AMD EPYC, Intel Xeon).", "r²SCAN+rVV10 single point of a slab in our DFT code, 3 runs (234 atoms): 381 to 632 s each on 60 vCPUs (AMD EPYC, Intel Xeon).", "r²SCAN+rVV10 single point of a slab in our DFT code, 4 runs (84 to 150 atoms): 79 to 401 s each on 16 vCPUs (AMD EPYC, Intel Xeon).", "r²SCAN+rVV10 single point of the table's slab in our DFT code (150 atoms): 210 s on 16 vCPUs (AMD EPYC).", "HSE06 band edges of CaPtO₃, at listed points and over the zone, in our DFT code (10 atoms): 29 s on 16 vCPUs (Intel Xeon).", "HSE06 band edges of Ba₂ZrO₄, at listed points and over the zone, in our DFT code (7 atoms): 14 s on 16 vCPUs (AMD EPYC)."]}